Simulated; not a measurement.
{"property": "how strain changes a point defect's energies", "host": "silicon", "formula": "Si", "defect": "an interstitial C", "symbol": "C_i", "method": "Plane-wave PAW DFT, in a supercell of 256 sites with one k-point away from Γ, Gaussian smearing of 0.01 eV and no symmetry, at 0 K and without vibrations, dispersion or spin–orbit coupling. Each charge starts from its own lowest site, structure and spin, which a search of many sites, rebonded shapes and random moves had found in r²SCAN and HSE06, without strain and with an older build. HSE06 relaxed the atoms to 0.005 eV/Å without strain, and to 0.01 at each strain of the series. DD-r²SCAN and r²SCAN each moved the atoms again, without strain. Each method has its own lattice and elastic constants, and its cutoff's middle is 390 eV in HSE06, 450 eV in DD-r²SCAN and 450 eV in r²SCAN. DD-r²SCAN is a dielectric-dependent global hybrid on r²SCAN, whose 8.5% of exact exchange is the inverse of r²SCAN's optical permittivity. G₀W₀ gives only the slope of the host's gap, on r²SCAN's orbitals and lattice and among 6×6×6 k-points, and warned that its gap or screening isn't converged. Each relaxed cell was searched for lower electronic states, with an open shell's net spin held. A strained one starts from the unstrained structure and magnetic order, so another form may come lower under strain. Dipoles come from the stress less the perfect supercell's, averaged over the defect's own symmetry. Charged formation energies have Kumagai and Oba's correction, with r²SCAN's static permittivity and its slope in the strain. Their dipoles take the band edge's own slope, in place of the program's estimated offset.", "known_error": "Against measurements, and as a share of their mean size, HSE06 missed the volumes of 12 dopants in Si, Ge, GaAs and diamond by 20% on average, the pressure shifts of 16 levels in Si, Ge, GaAs and InP by 19%, and the traceless dipoles of 6 defects in Si and diamond by 26%, with every clear sign right. Most of those levels' shifts are largely the band's own. No other host was checked, and so no oxide or nitride.", "definitions": "Strain and stress are positive in tension. The conventional cell's a lies along x and its b in the plane of x and y, and tensors are listed as xx, yy, zz, yz, xz and xy. The elastic dipole is minus the formation energy's slope in the strain, with the atoms' chemical potentials fixed. The relaxation volume is that energy's slope in the pressure, where 1 Å³ is 6.24 meV/GPa. It's the crystal's change of volume at a fixed number of sites. An atom's listed neighbours are only its nearest, and may leave out bonds that are over about a tenth longer. A charged defect's values depend on where its electrons go, and have the Fermi level tied to the valence band's top unless they name the conduction band. Where a strain splits either edge, dipoles and slopes take its mean, while the series takes the highest valence state and the lowest conduction one. Under biaxial strain the crystal is a film on the named plane with a free face, and under uniaxial stress a bar along the named direction with free sides, both by linear elasticity. Slopes are for the printed orientation under each equivalent plane or direction. The series takes at each sign the one that lowers the energy most, as if the defect could turn. Each charge is oriented and turned by itself, so the difference of two charges' printed slopes needn't be a level's.", "notes": [], "host_crystal": {"space_group": "Fd-3m", "a_b_c_Å": {"HSE06": [5.439, 5.439, 5.439], "DD-r²SCAN": [5.438, 5.438, 5.438], "r²SCAN": [5.444, 5.444, 5.444]}, "volume_per_atom_Å3": {"HSE06": 20.11, "DD-r²SCAN": 20.1, "r²SCAN": 20.17}, "bulk_modulus_GPa": {"HSE06": 98, "DD-r²SCAN": 99, "r²SCAN": 97}, "elastic_constants_in_HSE06_GPa": {"C11": 169, "C12": 63, "C44": 81}, "band_gap_eV": {"HSE06": 1.14, "DD-r²SCAN": 1.13, "r²SCAN": 0.77}, "gap_under_pressure_meV_per_GPa": {"HSE06": -17.8, "DD-r²SCAN": -17.0, "r²SCAN": -17.7, "G₀W₀": -15.4}, "dipole_to_add_per_unit_charge_for_the_conduction_band_in_HSE06_eV": [-1.7, -1.7, -1.7, 0.0, 0.0, 0.0]}, "states": [{"charge": 1, "net_spin_μB": 1, "structure_in_HSE06": {"point_group_within_0.04_Å": "mm2", "in_words": "One C lies between the sites, with 3 Si at 1.76 to 1.85 Å. One Si has 1 C at 1.76 Å and 2 Si at 2.29 Å, and lies 0.72 Å from a site of Si, which in the perfect crystal has 4 neighbours at a mean 2.35 Å. The host's other largest moves are Si by 0.31 Å and Si by 0.31 Å. The largest moments, in μB, are 0.44 on C.", "nearest_atoms_Å": ["Si 0.00 0.00 -0.88", "C 0.00 0.00 0.88", "Si -1.25 1.25 1.44", "Si 1.25 -1.25 1.44", "Si -1.50 -1.50 -1.76", "Si 1.50 1.50 -1.76"]}, "Bader_charges_and_volumes_in_HSE06": "C -2.39 e and 19.5 Å³; Si +0.35 e and 18.9 Å³", "elastic_dipole_eV": {"HSE06": [1.3, 1.3, 14.7, 0.0, 0.0, 5.0], "DD-r²SCAN": [1.4, 1.4, 15.0, 0.0, 0.0, 5.0], "r²SCAN": [1.3, 1.3, 14.8, 0.0, 0.0, 4.9]}, "relaxation_volume_Å3": {"HSE06": 9.4, "DD-r²SCAN": 9.6, "r²SCAN": 9.6}, "relaxation_volume_with_the_Fermi_level_at_the_conduction_band_Å3": {"HSE06": 6.6, "DD-r²SCAN": 6.8, "r²SCAN": 6.7}, "slopes_of_the_formation_energy": {"meV_per_%_of_biaxial_strain": {"(0 0 1)": {"HSE06": 82, "DD-r²SCAN": 83, "r²SCAN": 83}, "(0 1 0), (1 0 0)": {"HSE06": -150, "DD-r²SCAN": -154, "r²SCAN": -152}}, "meV_per_%_of_strain_under_uniaxial_stress": {"[1 1 0]": {"HSE06": -15, "DD-r²SCAN": -14, "r²SCAN": -13}, "[1 -1 0]": {"HSE06": 92, "DD-r²SCAN": 92, "r²SCAN": 91}, "[1 0 -1], [0 1 1], [1 0 1], [0 1 -1]": {"HSE06": -70, "DD-r²SCAN": -72, "r²SCAN": -71}}}}, {"charge": 0, "net_spin_μB": 0, "structure_in_HSE06": {"point_group_within_0.04_Å": "mm2", "in_words": "One C lies between the sites, with 3 Si at 1.73 to 1.81 Å. One Si has 1 C at 1.73 Å and 2 Si at 2.29 Å, and lies 0.65 Å from a site of Si, which in the perfect crystal has 4 neighbours at a mean 2.35 Å. The host's other largest moves are Si by 0.31 Å and Si by 0.31 Å.", "nearest_atoms_Å": ["Si 0.00 0.00 0.86", "C 0.00 0.00 -0.86", "Si -1.23 1.22 -1.39", "Si 1.23 -1.22 -1.39", "Si 1.47 1.47 1.83", "Si -1.47 -1.47 1.83"]}, "Bader_charges_and_volumes_in_HSE06": "C -2.75 e and 20.5 Å³; Si +0.50 e and 18.0 Å³", "elastic_dipole_eV": {"HSE06": [-0.4, -0.4, 15.0, 0.0, 0.0, 4.6], "DD-r²SCAN": [-0.4, -0.4, 15.4, 0.0, 0.0, 4.6], "r²SCAN": [-0.4, -0.4, 15.1, 0.0, 0.0, 4.6]}, "relaxation_volume_Å3": {"HSE06": 7.8, "DD-r²SCAN": 7.9, "r²SCAN": 7.9}, "slopes_of_the_formation_energy": {"meV_per_%_of_biaxial_strain": {"(0 0 1)": {"HSE06": 119, "DD-r²SCAN": 120, "r²SCAN": 119}, "(0 1 0), (1 0 0)": {"HSE06": -150, "DD-r²SCAN": -153, "r²SCAN": -150}}, "meV_per_%_of_strain_under_uniaxial_stress": {"[1 1 0]": {"HSE06": 7, "DD-r²SCAN": 7, "r²SCAN": 7}, "[1 -1 0]": {"HSE06": 105, "DD-r²SCAN": 105, "r²SCAN": 105}, "[1 0 -1], [0 1 1], [1 0 1], [0 1 -1]": {"HSE06": -70, "DD-r²SCAN": -72, "r²SCAN": -70}}}}, {"charge": -1, "net_spin_μB": 1, "structure_in_HSE06": {"point_group_within_0.04_Å": "m", "in_words": "One C lies between the sites, with 3 Si at 1.76 to 1.80 Å. One Si has 1 C at 1.76 Å and 2 Si at 2.28 Å, and lies 0.73 Å from a site of Si, which in the perfect crystal has 4 neighbours at a mean 2.35 Å. The host's other largest moves are Si by 0.34 Å. The largest moments, in μB, are 0.33 on Si.", "nearest_atoms_Å": ["Si -0.10 0.10 0.87", "C 0.10 -0.10 -0.87", "Si -1.11 1.11 -1.44", "Si 1.32 -1.32 -1.38", "Si 1.56 1.36 1.80", "Si -1.36 -1.56 1.80"]}, "elastic_dipole_eV": {"HSE06": [-2.0, -2.0, 14.9, -0.2, 0.2, 4.5], "DD-r²SCAN": [-1.9, -1.9, 15.3, -0.1, 0.1, 4.5], "r²SCAN": [-2.1, -2.1, 15.0, 0.0, 0.0, 4.4]}, "relaxation_volume_Å3": {"HSE06": 6.0, "DD-r²SCAN": 6.2, "r²SCAN": 6.0}, "relaxation_volume_with_the_Fermi_level_at_the_conduction_band_Å3": {"HSE06": 8.8, "DD-r²SCAN": 8.9, "r²SCAN": 8.8}, "slopes_of_the_formation_energy": {"meV_per_%_of_biaxial_strain": {"(0 0 1)": {"HSE06": 151, "DD-r²SCAN": 151, "r²SCAN": 152}, "(0 1 0), (1 0 0)": {"HSE06": -144, "DD-r²SCAN": -148, "r²SCAN": -144}}, "meV_per_%_of_strain_under_uniaxial_stress": {"[1 1 0]": {"HSE06": 22, "DD-r²SCAN": 23, "r²SCAN": 24}, "[1 -1 0]": {"HSE06": 119, "DD-r²SCAN": 119, "r²SCAN": 118}, "[1 0 -1], [0 1 1]": {"HSE06": -65, "DD-r²SCAN": -68, "r²SCAN": -67}, "[1 0 1], [0 1 -1]": {"HSE06": -70, "DD-r²SCAN": -70, "r²SCAN": -68}}}}], "levels": [{"transition": "(+1/0)", "above_the_valence_band_eV": {"HSE06": 0.3, "DD-r²SCAN": 0.3, "r²SCAN": 0.11}, "growth_of_its_distance_from_the_valence_band_meV_per_GPa": {"HSE06": -10, "DD-r²SCAN": -10, "r²SCAN": -11}, "growth_of_its_distance_from_the_conduction_band_meV_per_GPa": {"HSE06": -8, "DD-r²SCAN": -7, "r²SCAN": -7}}, {"transition": "(0/-1)", "above_the_valence_band_eV": {"HSE06": 1.0, "DD-r²SCAN": 0.91, "r²SCAN": 0.69}, "growth_of_its_distance_from_the_valence_band_meV_per_GPa": {"HSE06": -11, "DD-r²SCAN": -11, "r²SCAN": -12}, "growth_of_its_distance_from_the_conduction_band_meV_per_GPa": {"HSE06": -6, "DD-r²SCAN": -6, "r²SCAN": -6}}], "agreement_of_the_methods": "Each of the defect's volumes and slopes has 3 methods. Of the 24 that aren't close to zero, they agree on every sign, and their range is a median 2% of the largest size. They agree on the order of the charges' volumes.", "series_in_HSE06": {"hydrostatic_pressure": {"volume_change_%": [-1.5, 0.0, 1.5], "pressure_GPa": [1.52, 0.0, -1.42], "band_gap_eV": [1.109, 1.136, 1.162], "charge_+1": {"change_in_formation_energy_meV": [88, 0, -86], "the_same_at_the_conduction_band_meV": [61, 0, -60], "mean_distance_from_C_to_its_3_nearest_Si_Å": [1.818, 1.824, 1.829]}, "charge_0": {"change_in_formation_energy_meV": [72, 0, -71], "mean_distance_from_C_to_its_3_nearest_Si_Å": [1.778, 1.782, 1.786]}, "charge_-1": {"change_in_formation_energy_meV": [54, 0, -55], "mean_distance_from_C_to_its_3_nearest_Si_Å": [1.782, 1.786, 1.79]}, "(+1/0)_above_the_valence_band_eV": [0.287, 0.303, 0.317], "(0/-1)_above_the_valence_band_eV": [0.98, 0.998, 1.014]}, "biaxial_strain_on_(0 0 1)_unless_another_is_named": {"strain_%": [-2.0, -1.0, 0.0, 1.0, 2.0], "stress_GPa": [-3.92, -1.9, 0.0, 1.8, 3.49], "volume_change_per_unit_strain": 1.26, "band_gap_eV": [0.89, 1.015, 1.136, 0.965, 0.799], "rise_of_the_valence_top_beyond_its_mean_slope_meV": [97, 46, 0, 86, 169], "what_spin–orbit_coupling_would_add_to_that_rise_meV": [0, 0, 0, -14, -16], "charge_+1": {"plane": ["(0 0 1)", "(0 0 1)", null, "(0 1 0)", "(0 1 0)"], "change_in_formation_energy_meV": [-84, -41, 0, -69, -149], "the_same_at_the_conduction_band_meV": [-330, -162, 0, -240, -486], "mean_distance_from_C_to_its_3_nearest_Si_Å": [1.812, 1.818, 1.824, 1.827, 1.831]}, "charge_0": {"plane": ["(0 0 1)", "(0 0 1)", null, "(0 1 0)", "(0 1 0)"], "change_in_formation_energy_meV": [-252, -122, 0, -169, -362], "mean_distance_from_C_to_its_3_nearest_Si_Å": [1.774, 1.778, 1.782, 1.787, 1.794]}, "charge_-1": {"plane": ["(0 0 1)", "(0 0 1)", null, "(0 1 0)", "(0 1 0)"], "change_in_formation_energy_meV": [-420, -202, 0, -236, -478], "mean_distance_from_C_to_its_3_nearest_Si_Å": [1.779, 1.783, 1.786, 1.79, 1.793]}, "(+1/0)_above_the_valence_band_eV": [0.135, 0.221, 0.303, 0.203, 0.089], "(0/-1)_above_the_valence_band_eV": [0.83, 0.918, 0.998, 0.931, 0.882], "notes": ["At +2%, (0/-1) lies in the conduction band, so the charge -1 isn't stable in the gap there, though the supercell holds it."]}, "uniaxial_stress_along_[1 1 0]_unless_another_is_named": {"strain_%": [-1.0, 0.0, 1.0], "stress_GPa": [-1.76, 0.0, 1.7], "volume_change_per_unit_strain": 0.59, "band_gap_eV": [1.027, 1.136, 1.048], "rise_of_the_valence_top_beyond_its_mean_slope_meV": [74, 0, 40], "what_spin–orbit_coupling_would_add_to_that_rise_meV": [-13, 0, -5], "charge_+1": {"direction": ["[1 -1 0]", null, "[1 0 -1]"], "change_in_formation_energy_meV": [-20, 0, -36], "the_same_at_the_conduction_band_meV": [-129, 0, -124], "mean_distance_from_C_to_its_3_nearest_Si_Å": [1.819, 1.824, 1.826]}, "charge_0": {"direction": ["[1 -1 0]", null, "[1 0 -1]"], "change_in_formation_energy_meV": [-107, 0, -78], "mean_distance_from_C_to_its_3_nearest_Si_Å": [1.778, 1.782, 1.784]}, "charge_-1": {"direction": ["[1 -1 0]", null, "[1 0 1]"], "change_in_formation_energy_meV": [-196, 0, -114], "mean_distance_from_C_to_its_3_nearest_Si_Å": [1.783, 1.786, 1.788]}, "(+1/0)_above_the_valence_band_eV": [0.216, 0.303, 0.261], "(0/-1)_above_the_valence_band_eV": [0.908, 0.998, 0.962]}}, "run_times": ["HSE06 relaxation and search for lower states of the perfect supercell, in the DFT code (256 atoms): 30 s on one H200.", "HSE06 relaxation and search for lower states, in the DFT code (257 atoms): 45 s on one H200.", "HSE06 relaxations and searches for lower states under strain of the perfect supercell, in the DFT code, 3 runs (256 atoms): 59 to 105 s each on one H100.", "HSE06 relaxations and searches for lower states under strain of the perfect supercell, in the DFT code, 3 runs (256 atoms): 56 to 65 s each on one H200.", "HSE06 relaxations and searches for lower states under strain, in the DFT code, 2 runs (257 atoms): 264 to 276 s each on one H100.", "HSE06 relaxation and search for lower states, in the DFT code, 2 runs (257 atoms): 40 to 41 s each on one H100.", "HSE06 relaxations and searches for lower states under strain, in the DFT code (257 atoms): 269 s on one H200.", "DD-r²SCAN relaxation and search for lower states of the perfect supercell, in the DFT code (256 atoms): 47 s on one H200.", "DD-r²SCAN relaxation and search for lower states, in the DFT code, 3 runs (257 atoms): 53 to 59 s each on one H200.", "r²SCAN relaxation and search for lower states of the perfect supercell, in the DFT code (256 atoms): 158 s on 16 vCPUs (AMD EPYC).", "r²SCAN relaxation and search for lower states, in the DFT code, 3 runs (257 atoms): 144 to 210 s each on 16 vCPUs (AMD EPYC)."]}